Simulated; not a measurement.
{"series": "Thermal ALD from MoOCl4 and O2 and then H2", "what_changes": "the film or its face", "about": "These values are gathered from the members' own records, and the series may have further members that aren't given here. A pair of members is compared in the methods that have both. The methods disagree on it if two put it in opposite orders, each by more than any stated margin, and it's otherwise too close to tell if one is within that margin. Signs are counted likewise. A percentage is null where the mean size is within the margin. Agreement between methods doesn't show that they're right.", "quantities": [{"quantity": "the width of the film's window of self-limited growth up to 400 °C, in K (25 for each temperature in it)", "methods_and_checks": ["Our own mean-field simulations of thermal ALD on one face of the film, every 25 °C from 50 to 650 °C, with rate constants from plane-wave DFT: rev-vdW-DF2's structures and vibrations, and each functional's single points. Doses are 10 Pa of the precursor for 2 s and 100 Pa of each co-reactant for 10 s. optB88-vdW is close kin to rev-vdW-DF2, and RPBE has no dispersion, which can give a molecule a false barrier to landing. The model has only the film's own surface and buries free carbon only where a quantity says so, so it can miss the decomposition that ends a real window. It assumes that by-products never return, so that an uphill cycle can run, that a dose of Si or B limits itself, and that just one layer of a compound film can react in a cycle, and mixes freely. It also assumes that H and a co-reactant's own species don't crowd the precursor's, though in DFT's layers they do. Many windows rest on that, so a note gives rev-vdW-DF2's value with shared crowding where it differs. Each cycle has its own list of steps, whose choice can change a carbon-bearing precursor's growth hundreds of times, and decide whether there is any. A full layer can jam, since a step's products need their whole size in it, which can give a false lack of growth. Growth can be very sensitive to those sizes: making one residue 7% smaller cut one cycle's a hundredfold, and giving fragments that differ only in H their own sizes, in place of one, moved some onsets by over 200 K, in several functionals alike. Growth counts as the film's where it's near its composition, the precursor doesn't go on depositing with its residues, and no one foreign solid stays favoured, with over one atom a nm² of its foreign elements on the face, through all the doses (in unlimited growth, the precursor's) of the last cycle, or of most of the last ones where they swing. One usually is after some dose, so a real film may be impure. Growth doesn't count as self-limited where a longer dose of the precursor, or of a co-reactant with Al or Zn, was found to raise the deposit steeply, to several layers. All four functionals put every checked deposition from a halide, a carbonyl or RuO4 too far uphill, by about half of its enthalpy's mean size, so a lack of growth, or etching, may be false even where they agree. This model missed our pass mark against published processes (70% of each outcome right, and temperatures within 50 K, better than guessing their median and 75% in order). So did an earlier version, whose cases guided its changes. It ran at its own doses, on flat faces, and is fitted to no case, but wasn't built blind to any. Growth counted, self-limited or not, at any temperature that the paper tried, unless one foreign solid stayed favoured. The figures are rev-vdW-DF2's. Its new cases are too few for a pass. Of 6 processes that grew the metal, it grew it in 3, but all of those are just old cases with one more dose. In 6 that grew an oxide or a nitride, it grew no metal, but nothing else either. For 7 precursors, its temperatures of decomposition were a mean 219 K from the published ones (42% of the absolute temperature; +162 K with its sign), or 120 K (23%; +40 K) if their carbon can become graphite, against 85 K for guessing their median. Many of the published ones are only upper bounds, and one is disputed. On the old cases, which are no test of the changes, it grew the metal in 19 of the 24 that did (RPBE in 4, and rev-vdW-DF2 in 2 if every adsorbate crowds every other), and wrongly in 3 of the 11 that didn't. It was off by 78 K (16%; +58 K) in 18 lowest reported temperatures of growth, against 47 K for guessing, and by 267 K (50%; +255 K) in 8 of decomposition, or 126 K (24%; +37 K) with graphite, against 86 K. Temperatures outside 50 to 650 °C count as those ends, and without graphite 9 of the 15 precursors didn't decompose below 650 °C. Most of the processes that grew the metal burn the ligands of Ru, Rh or Ir, and none confirms the model's growth from a chloride, or of a silicide or an aluminide. The model also missed our pass mark on published processes for Co, Cu, Ni, Pt, W and four nitrides, with no silicide or aluminide among them. They were listed beforehand, but the model was then changed after runs on closely related cycles, and a few weren't calculated. In rev-vdW-DF2 it grew the metal in 13 of 15 that did (7 if every adsorbate crowds every other, and 4 in RPBE), though two of those were only a Cu precursor's own decomposition. The count stayed at 13 until more of nitrogen's steps were added, which made it 14, but that came after these results had been seen, so the gain is no test. It grew the metal in just 2 of 12 more that had been set aside as poorer tests. It grew a conducting nitride in 2 of 10 that did, and only from 450 °C. Of 28 that gave an oxide, another nitride or nothing, it wrongly grew the conductor in 11 (4 with that crowding), and nothing in 14. With O₂ or O₃ as the only co-reactant, all 12 processes of Co, Cu, Ni and W really gave oxides, but it gave the metal in 7. It was off by a mean 122 K (23% of the absolute temperature; +89 K with its sign) in 11 lowest reported temperatures of growth, most of all on the nitrides, against 79 K for guessing their median. In 11 temperatures of decomposition, many only bounds and none on Cu or Ni, it was off by 264 K (51%; +264 K), or 135 K (26%; +84 K) with graphite, against 66 K. Those figures count as 650 °C the 2 that didn't grow below that, and the 7 that didn't decompose (1 with graphite)."], "members": [{"member": "Mo(110)", "note": "Near or below the simulated amounts of O*, DFT's layers rebuild the face or react, so their saturation is unsure, and a real face may go on reacting.", "rev-vdW-DF2": 0.0, "r²SCAN+rVV10": 0.0, "optB88-vdW": 0.0, "RPBE": 0.0}, {"member": "Mo(111)", "note": "MoO2 or MoO3 leaves as fast as its vapour pressure in the model allows at 625 to 650 °C in rev-vdW-DF2; 325 to 375 and 625 to 650 °C in RPBE. That rate is an upper bound, and the pressure can be several powers of ten off, so any etching, onset or end of growth there is unsure. At 400 °C in r²SCAN+rVV10; 300 °C in RPBE the cycles don't settle, but swing, and their mean is given. Such swings need the model's uniform layer, and may not be real. In rev-vdW-DF2 at 300 to 650 °C the cycles leave over 1.5 units of adsorbed oxide on each nm². Its crowding is from DFT's layers, which from 5 or 6 units a nm² are two storeys of linked oxide, so a real face may go on oxidising. Those curves are unsure among O*, and any oxyhalides keep their footprints. Near or below the simulated amounts of O*, DFT's layers rebuild the face or react, so their saturation is unsure, and a real face may go on reacting.", "rev-vdW-DF2": 0.0, "r²SCAN+rVV10": 0.0, "optB88-vdW": 0.0, "RPBE": 0.0}, {"member": "Mo(321)", "note": "In the model all sites are alike, and each fragment and top has the best place that was found, so on this face every site can act as the step's edge, and the terraces have no paths of their own. MoO3 leaves as fast as its vapour pressure in the model allows at 350 °C in RPBE. That rate is an upper bound, and the pressure can be several powers of ten off, so any etching, onset or end of growth there is unsure. Up to 400 °C the film is etched as MoOCl3 in only some functionals (350 °C in RPBE), so that may be their error. Near or below the simulated amounts of O*, DFT's layers rebuild the face or react, so their saturation is unsure, and a real face may go on reacting.", "rev-vdW-DF2": 0.0, "r²SCAN+rVV10": 0.0, "optB88-vdW": 0.0, "RPBE": 0.0}], "agreement": {"margin": 25.0, "all methods but RPBE": {"on_each_member's_sign": {"agree": 0, "disagree": 0, "too_close_to_tell": 3}, "on_each_pair's_order": {"agree": 0, "disagree": 0, "too_close_to_tell": 3}}, "all methods": {"on_each_member's_sign": {"agree": 0, "disagree": 0, "too_close_to_tell": 3}, "on_each_pair's_order": {"agree": 0, "disagree": 0, "too_close_to_tell": 3}}, "r²SCAN+rVV10 against rev-vdW-DF2": {"on_each_member's_sign": {"agree": 0, "disagree": 0, "too_close_to_tell": 3}, "on_each_pair's_order": {"agree": 0, "disagree": 0, "too_close_to_tell": 3}, "mean_difference": 0.0, "mean_absolute_difference_as_percent_of_the_mean_size": null, "mean_absolute_difference_in_changes_between_members_as_percent_of_their_mean_size": null}, "optB88-vdW against rev-vdW-DF2": {"on_each_member's_sign": {"agree": 0, "disagree": 0, "too_close_to_tell": 3}, "on_each_pair's_order": {"agree": 0, "disagree": 0, "too_close_to_tell": 3}, "mean_difference": 0.0, "mean_absolute_difference_as_percent_of_the_mean_size": null, "mean_absolute_difference_in_changes_between_members_as_percent_of_their_mean_size": null}, "RPBE against rev-vdW-DF2": {"on_each_member's_sign": {"agree": 0, "disagree": 0, "too_close_to_tell": 3}, "on_each_pair's_order": {"agree": 0, "disagree": 0, "too_close_to_tell": 3}, "mean_difference": 0.0, "mean_absolute_difference_as_percent_of_the_mean_size": null, "mean_absolute_difference_in_changes_between_members_as_percent_of_their_mean_size": null}}}]}